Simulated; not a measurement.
{"series": "Pairs of N on a site of O with a defect on a site of Zr in polar Hf0.5Zr0.5O2 with its cations ordered, at the charge +2", "what_changes": "the partner", "about": "These values are gathered from the members' own records, and the series may have further members that aren't given here. A pair of members is compared in the methods that have both. The methods disagree on it if two put it in opposite orders, each by more than any stated margin, and it's otherwise too close to tell if one is within that margin. Signs are counted likewise. A percentage is null where the mean size is within the margin. Agreement between methods doesn't show that they're right.", "quantities": [{"quantity": "the relaxation volume with the Fermi level tied to the conduction band's edge, in Å³", "methods_and_checks": ["Plane-wave PAW DFT, from supercells' stresses, with each method on its own lattice. Against measurements, and as a share of their mean size, HSE06 missed the volumes of 12 dopants in Si, Ge, GaAs and diamond by 20% on average, the pressure shifts of 16 levels in Si, Ge, GaAs and InP by 19%, and the traceless dipoles of 6 defects in Si and diamond by 26%, with every clear sign right. Most of those levels' shifts are largely the band's own. No other host was checked, and so no oxide or nitride."], "members": [{"member": "La on a site of Zr", "HSE06": 21.7, "DD-r²SCAN": 22.0, "r²SCAN": 22.3}, {"member": "Y on a site of Zr", "HSE06": 15.4, "DD-r²SCAN": 15.7, "r²SCAN": 16.0}], "agreement": {"margin": 0.7, "all methods": {"on_each_member's_sign": {"agree": 2, "disagree": 0}, "on_each_pair's_order": {"agree": 1, "disagree": 0}}, "DD-r²SCAN against HSE06": {"on_each_member's_sign": {"agree": 2, "disagree": 0}, "on_each_pair's_order": {"agree": 1, "disagree": 0}, "mean_difference": 0.3, "mean_absolute_difference_as_percent_of_the_mean_size": 1.6, "mean_absolute_difference_in_changes_between_members_as_percent_of_their_mean_size": 0.0}, "r²SCAN against HSE06": {"on_each_member's_sign": {"agree": 2, "disagree": 0}, "on_each_pair's_order": {"agree": 1, "disagree": 0}, "mean_difference": 0.6, "mean_absolute_difference_as_percent_of_the_mean_size": 3.2, "mean_absolute_difference_in_changes_between_members_as_percent_of_their_mean_size": 0.0}}}]}